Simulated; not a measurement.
{"title": "Ordered monolayers of R–SH (R = 1H,1H,2H,2H-perfluorodecyl) on bare Cu(110)", "method": "Plane-wave PAW DFT in VASP 6.6.1, at 0 K with no vibrations. rev-vdW-DF2 relaxed the structures, and r²SCAN+rVV10, optB88-vdW and BEEF-vdW are single points on those. The three vdW-DFs use VASP's recommended PAW datasets at 500 eV, and r²SCAN+rVV10 harder ones at 600 eV. The single points have real-space projectors, a dipole correction and on a metal a finer mesh of k-points than the relaxations. Smearing is Gaussian, of 0.15 eV on a metal and otherwise 0.03, and energies are extrapolated to none. At each density, rigid molecules with extended chains were packed from random starts, the learned potential PET-MAD-S with D3 relaxed and varied the best of those, and DFT relaxed the lowest few. The free molecule is the lowest of up to four conformers, with its chain extended.", "known_errors": "This kind of calculation missed our marks against measured monolayers, each of which was compared at its measured density, or else at the one with the lowest energy per molecule. For 33 layers the change of work function was off by 0.5 to 0.6 eV (69 to 87%, by the functional), mostly too negative, which is about as poor as guessing one value. Only 8 of those were measured from a clean face, and there rev-vdW-DF2 was off by 0.4 eV (56%). The tilts of 22 were off by 23° (109%), mostly too large. The thicknesses of 13 were off by 18%, and the densities of 18 by 19%, both mostly too small. The energies are unchecked. A second, harder search of 55 random layers found a packing over 0.1 eV lower for 3 of them, by up to 0.3 eV (16%). It moved their changes of work function, which depend strongly on the packing, by about 0.14 eV (12%) on average, and by up to 1.6 eV. Finer k-points moved 16 layers' energies by at most 0.02 eV (0.3% on average). The layer is a perfect crystal with at most three molecules in its cell, on a flat face. So small a cell can space the heads unevenly, which overstates a layer's crowding. A real layer has disordered chains, domains and pinholes, and may rebuild the face, as thiolates do on Cu, Ag and Au by binding adatoms. The search started from the stated form of the head, with acidic protons free to move, so another form may be lower. No barrier to forming the layer, or to its falling apart, was calculated. The energies leave out the entropy that a gas loses on binding, and any solvent, so they don't by themselves say which density forms. ", "face": {"name": "bare Cu(110)", "made": "The slab was cut from the bulk crystal, with 6 atomic layers. The lowest 2 are held at the bulk's places. It keeps the lattice constants of r²SCAN+rVV10, and was relaxed again in each layer's own cell.", "known_error": "This slab is thin: in single points with six more planes, two layers bound about 0.05 eV (2 to 5%) more weakly, and their changes of work function were up to 0.1 eV more negative, which is a third of the smaller."}, "molecule": {"formula": "C₁₀H₅F₁₇S", "smiles": "SCCC(F)(F)C(F)(F)C(F)(F)C(F)(F)C(F)(F)C(F)(F)C(F)(F)C(F)(F)F", "R": "1H,1H,2H,2H-perfluorodecyl"}, "equation": "R–SH → RS* + ½ H₂", "notation": "* marks what is on the face, and a negative energy is downhill from the clean face and the gas. A tilt is from the face's normal, and the thickness runs from the clean face's highest atom to each molecule's highest, both other than H, and is averaged over the cell's molecules. The change of work function is that of the vacuum level over the face, against that under the slab.", "layers": [{"molecules_per_nm²": 3.72, "area_per_molecule_Å²": 26.9, "molecules_in_the_cell": 2, "k_points": "4×8", "energy_of_the_equation_per_molecule_eV": {"rev-vdW-DF2": -2.09, "r²SCAN+rVV10": -2.49, "optB88-vdW": -2.59, "BEEF-vdW": -2.02}, "energy_per_area_in_rev-vdW-DF2_eV_per_nm²": -7.8, "change_of_work_function_eV": {"rev-vdW-DF2": 0.78, "r²SCAN+rVV10": 0.81, "optB88-vdW": 0.84, "BEEF-vdW": 0.95}, "work_function_of_the_clean_slab_eV": {"rev-vdW-DF2": 4.73, "r²SCAN+rVV10": 4.56, "optB88-vdW": 4.76, "BEEF-vdW": 4.66}, "tilt_of_each_tail_degrees": [26, 25], "thickness_Å": 14.4, "gauche_bonds_within_the_cell's_tails": 0, "each_molecule's_bonds_to_the_face_Å": ["S–Cu 2.25, S–Cu 2.25", "S–Cu 2.36, S–Cu 2.38, S–Cu 2.45, S–Cu 2.47, S–Cu 2.74"], "packings_relaxed_with_the_potential": 78, "DFT's_other_packings_above_it_eV_per_molecule": [0.04, 0.19]}, {"molecules_per_nm²": 3.19, "area_per_molecule_Å²": 31.4, "molecules_in_the_cell": 2, "k_points": "4×7", "energy_of_the_equation_per_molecule_eV": {"rev-vdW-DF2": -2.13, "r²SCAN+rVV10": -2.59, "optB88-vdW": -2.61, "BEEF-vdW": -1.97}, "energy_per_area_in_rev-vdW-DF2_eV_per_nm²": -6.8, "change_of_work_function_eV": {"rev-vdW-DF2": 0.68, "r²SCAN+rVV10": 0.73, "optB88-vdW": 0.73, "BEEF-vdW": 0.83}, "work_function_of_the_clean_slab_eV": {"rev-vdW-DF2": 4.73, "r²SCAN+rVV10": 4.56, "optB88-vdW": 4.78, "BEEF-vdW": 4.66}, "tilt_of_each_tail_degrees": [39, 42], "thickness_Å": 12.5, "gauche_bonds_within_the_cell's_tails": 0, "each_molecule's_bonds_to_the_face_Å": ["S–Cu 2.28, S–Cu 2.29", "S–Cu 2.22, S–Cu 2.24"], "packings_relaxed_with_the_potential": 80, "DFT's_other_packings_above_it_eV_per_molecule": [0.01, 0.1]}, {"molecules_per_nm²": 2.79, "area_per_molecule_Å²": 35.9, "molecules_in_the_cell": 1, "k_points": "7×7", "energy_of_the_equation_per_molecule_eV": {"rev-vdW-DF2": -2.18, "r²SCAN+rVV10": -2.65, "optB88-vdW": -2.62, "BEEF-vdW": -1.98}, "energy_per_area_in_rev-vdW-DF2_eV_per_nm²": -6.1, "change_of_work_function_eV": {"rev-vdW-DF2": 0.25, "r²SCAN+rVV10": 0.32, "optB88-vdW": 0.28, "BEEF-vdW": 0.4}, "work_function_of_the_clean_slab_eV": {"rev-vdW-DF2": 4.75, "r²SCAN+rVV10": 4.56, "optB88-vdW": 4.79, "BEEF-vdW": 4.67}, "tilt_of_each_tail_degrees": [48], "thickness_Å": 11.6, "gauche_bonds_within_the_cell's_tails": 0, "each_molecule's_bonds_to_the_face_Å": ["S–Cu 2.24, S–Cu 2.25"], "packings_relaxed_with_the_potential": 78, "DFT's_other_packings_above_it_eV_per_molecule": [0.13]}], "between_the_densities": {"molecules_per_nm²_with_the_lowest_energy_per_molecule": {"rev-vdW-DF2": 2.79, "r²SCAN+rVV10": 2.79, "optB88-vdW": 2.79, "BEEF-vdW": 3.72}, "one_density_is_within_0.05_eV_of_the_lowest_in_every_method": true, "energy_of_each_added_molecule_eV": {"from 2.79 to 3.19 per nm²": {"rev-vdW-DF2": -1.8, "r²SCAN+rVV10": -2.1, "optB88-vdW": -2.5, "BEEF-vdW": -1.9}, "from 3.19 to 3.72 per nm²": {"rev-vdW-DF2": -1.9, "r²SCAN+rVV10": -1.9, "optB88-vdW": -2.5, "BEEF-vdW": -2.3}}, "note": "An added molecule's energy is a small difference between two layers, which magnifies their errors several times."}, "structure_of_one_layer": {"molecules_per_nm²": 3.19, "cell_Å": [[7.552, 7.121, 0.0], [-5.035, 3.56, 0.0], [0.0, 0.0, 42.0]], "atoms_Å": ["Cu -1.26 5.34 1.00 held", "Cu 0.00 7.12 2.26 held", "Cu 1.26 8.89 3.57", "Cu -0.01 0.00 4.84", "Cu 1.22 1.79 6.13", "Cu 0.00 7.09 7.42", "Cu 1.26 1.78 1.00 held", "Cu 2.52 3.56 2.26 held", "Cu 3.78 5.34 3.56", "Cu 5.02 7.12 4.86", "Cu -1.30 1.83 6.21", "Cu 2.50 3.48 7.46", "Cu 1.26 5.34 1.00 held", "Cu 2.52 7.12 2.26 held", "Cu 3.78 8.90 3.57", "Cu -2.53 3.56 4.87", "Cu -1.23 5.35 6.08", "Cu 2.58 7.10 7.42", "Cu 1.26 8.90 1.00 held", "Cu 0.00 0.00 2.26 held", "Cu 1.27 1.78 3.56", "Cu 2.53 3.56 4.86", "Cu 3.79 5.29 6.19", "Cu -0.03 0.02 7.34", "Cu 3.78 5.34 1.00 held", "Cu 5.04 7.12 2.26 held", "Cu -1.27 1.78 3.57", "Cu -0.00 3.56 4.83", "Cu 1.30 5.30 6.16", "Cu 5.05 7.12 7.35", "Cu 3.78 8.90 1.00 held", "Cu -2.52 3.56 2.26 held", "Cu -1.26 5.34 3.54", "Cu 0.02 7.12 4.86", "Cu 1.27 8.89 6.16", "Cu -2.54 3.66 7.48", "Cu -1.26 1.78 1.00 held", "Cu 0.00 3.56 2.26 held", "Cu 1.26 5.35 3.56", "Cu 2.54 7.12 4.88", "Cu 3.78 8.93 6.22", "Cu -0.02 3.59 7.34", "S 2.70 1.79 8.99", "C 1.27 1.77 10.18", "C 1.30 3.04 11.03", "C 0.22 3.00 12.10", "F 0.40 1.89 12.90", "F -1.03 2.88 11.52", "C 0.21 4.26 13.02", "F -0.03 5.35 12.22", "F 1.46 4.38 13.57", "C -0.84 4.26 14.19", "F -2.09 4.14 13.64", "F -0.60 3.18 14.98", "C -0.82 5.55 15.09", "F -1.10 6.62 14.30", "F 0.42 5.69 15.62", "C -1.86 5.53 16.27", "F -3.11 5.40 15.74", "F -1.60 4.46 17.07", "C -1.84 6.82 17.17", "F -0.61 6.94 17.74", "F -2.08 7.91 16.38", "C -2.90 6.83 18.33", "F -2.69 5.75 19.14", "F -4.15 6.74 17.80", "C -2.88 8.10 19.24", "F -3.11 9.22 18.52", "F -3.86 7.98 20.16", "F -1.70 8.22 19.88", "H 1.41 0.87 10.80", "H 0.33 1.68 9.62", "H 1.13 3.94 10.41", "H 2.27 3.15 11.53", "S 1.30 6.87 9.23", "C 1.31 8.53 10.02", "C 0.06 8.71 10.89", "C 0.04 10.09 11.52", "F -0.24 11.06 10.56", "F 1.27 10.41 12.05", "C -1.03 10.21 12.65", "F -0.81 9.19 13.53", "F -2.26 10.03 12.07", "C -1.05 11.55 13.47", "F 0.17 11.71 14.06", "F -1.26 12.58 12.60", "C -2.15 11.60 14.59", "F -1.99 10.52 15.41", "F -3.38 11.51 13.98", "C -2.13 12.89 15.47", "F -0.90 13.00 16.05", "F -2.34 13.97 14.66", "C -3.21 12.91 16.62", "F -4.45 12.80 16.06", "F -2.99 11.85 17.45", "C -3.19 14.21 17.50", "F -3.42 15.29 16.71", "F -1.96 14.34 18.08", "C -4.24 14.25 18.65", "F -4.02 13.26 19.54", "F -4.13 15.44 19.29", "F -5.50 14.14 18.17", "H 1.36 9.30 9.23", "H 2.23 8.60 10.62", "H 0.05 7.96 11.68", "H -0.85 8.60 10.28"]}, "run_times": ["rev-vdW-DF2 relaxation of a molecule in VASP, with the learned potential PET-MAD-S choosing the steps, 2 runs (33 atoms): 560 to 885 s each on 32 vCPUs (AMD EPYC).", "single points of a molecule in VASP, in rev-vdW-DF2, optB88-vdW, BEEF-vdW (33 atoms): 979 s on 32 vCPUs (AMD EPYC).", "single points of a molecule in VASP, in r²SCAN+rVV10 (33 atoms): 434 s on 32 vCPUs (AMD EPYC).", "rev-vdW-DF2 relaxation of a molecule in VASP, with the learned potential PET-MAD-S choosing the steps (2 atoms): 160 s on 8 vCPUs (AMD EPYC).", "single points of a molecule in VASP, in rev-vdW-DF2, optB88-vdW, BEEF-vdW (2 atoms): 206 s on 8 vCPUs (AMD EPYC).", "single points of a molecule in VASP, in r²SCAN+rVV10 (2 atoms): 183 s on 8 vCPUs (AMD EPYC).", "search over packings with the learned potential PET-MAD-S and D3, 2 runs (100 to 106 atoms): 581 to 674 s each on 32 vCPUs (AMD EPYC, Intel Xeon).", "rev-vdW-DF2 relaxation in VASP, with the learned potential PET-MAD-S choosing the steps, 9 runs (56 to 106 atoms): 2,496 to 10,769 s each on 32 vCPUs (AMD EPYC, Intel Xeon).", "rev-vdW-DF2 relaxation in VASP, with the learned potential PET-MAD-S choosing the steps, 9 runs (24 to 42 atoms): 924 to 5,253 s each on 16 vCPUs (AMD EPYC, Intel Xeon).", "single points in VASP, in rev-vdW-DF2, optB88-vdW, BEEF-vdW, 6 runs (56 to 106 atoms): 1,764 to 6,083 s each on 32 vCPUs (AMD EPYC, Intel Xeon).", "single points in VASP, in rev-vdW-DF2, optB88-vdW, BEEF-vdW, 6 runs (24 to 42 atoms): 2,479 to 7,246 s each on 16 vCPUs (AMD EPYC, Intel Xeon).", "single points in VASP, in r²SCAN+rVV10, 6 runs (24 to 106 atoms): 1,489 to 6,428 s each on 32 vCPUs (AMD EPYC, Intel Xeon).", "single points in VASP, in rev-vdW-DF2, with spin, 3 runs (56 to 106 atoms): 1,617 to 1,743 s each on 32 vCPUs (AMD EPYC).", "search over packings with the learned potential PET-MAD-S and D3 (56 atoms): 308 s on 16 vCPUs (AMD EPYC)."]}